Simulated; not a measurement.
{"material": "P4/mmm MnIr(112) on P-4m2 Si₃Ge(112) [diamond structure (110)]", "family": "metals on semiconductors and insulators", "design": {"substrate": "Si3Ge", "film": "MnIr", "fit": 1}, "method": "One abrupt interface between two stoichiometric slabs in vacuum, at 0 K, with the film strained to the substrate. Indices are on the axes of each space group's standard setting. Each crystal was relaxed beforehand in r²SCAN+rVV10 in VASP. The learned potential PET-MAD ranked its faces and endings, and with D3 chose the arrangement, and but for magnetic metals and some other magnets set the film's thinning and inner displacements and each slab's far face, which DFT holds as they are. r²SCAN+rVV10 in our DFT code (PAW, 480 eV, dipole correction) relaxed up to 6 Å on each side of the interface, and the same atoms of each slab alone, for up to three pairs of endings. The values are those of the pair with the highest work of separation less the cost of its two cuts, which is the potential's less what the bare slabs gain in DFT. Band edges are those of the unstrained bulk crystals in HSE06, plus any spin–orbit shift from r²SCAN in VASP, lined up by the atoms' potentials in each slab's middle, and followed to the interface along any field there.", "check_against_measurements": {"summary": "The barriers were compared with published measurements on 249 pairs, whatever face was measured and with a pair's two barriers related by its measured gap, and were 0.45 eV off for electrons and 0.53 for holes (root mean square), with the largest misses on wide gaps. Their differences between two substrates under one metal beat predicting none, though for electrons only narrowly without the gaps of over 5 eV, but those between two metals on one substrate didn't: they were 0.44 eV off against 0.38, though 70% of those measured at 0.2 eV or more had the right sign. The works were compared with those of 62 pairs, mostly from liquid drops on ceramics or glass and then raised by 28% (the median by which the solid metals' calculated surface energies exceed their liquids' measured surface tensions), and were 0.76 J/m² too high on average, most of all on nitrides, SiC and diamond, and their differences were worse than predicting none (1.04 against 0.54 J/m²). The dipole is unchecked. Where two metals' barriers were calculated to differ by 0.65 eV or more, the measured difference was typically a third of that, so a ranking of metals is the calculation's, and may not hold in real contacts. The 25 electron barriers that were calculated at 0.6 eV or less, with 1.5 eV or more for holes, were 0.5 eV too low on average. About a fifth of the library was added after this comparison: most of its magnets, ordered alloys and semimetals, every crystal of over 24 atoms, and those with Pr, Nd or a noble gas. Eleven electron barriers with those metals, seven of them Cr's, were then 0.77 eV off, or 0.43 without Cr on BN, which was 2.2 eV too low. Three more were stopped unfinished.", "properties": {"electron barrier": {"bar": "missed, with an error in a change of substrate of 0.63 eV, against a bar of 0.40 and 1.31 for predicting no change", "least_change_taken_as_resolved": "0.65 eV"}, "hole barrier": {"bar": "missed, with an error in a change of substrate of 0.80 eV, against a bar of 0.40 and 1.71 for predicting no change", "least_change_taken_as_resolved": "0.8 eV"}}, "failed": {"a barrier's change between two metals on one substrate": "an error of 0.44 eV, against a bar of 0.40 and 0.38 for predicting no change", "work of separation": "an error in a change of 1.04 J/m², against a bar of 0.45 and 0.54 for predicting no change"}}, "known_limit": "Against measurements of liquid metals on crystals with a gap, this method's works of separation did worse than predicting no change. They are those of ideal, clean faces, and can be many times the measured ones, above all on diamond, SiC and nitrides.", "warnings": ["r²SCAN often makes a magnetic metal's moments too large, as it may MnIr's.", "Si₃Ge is a small ordered cell, which stands for a crystal whose mixed atoms are usually disordered. Its gap and band edges may differ from a random one's by a few tenths of an eV.", "Nothing tests how far the two crystals would react in time, or whether this interface could be grown. Other faces, endings or oxygen contents can give very different values."], "caution": "Some of these results are doubtful; see the notes after them.", "substrate": {"formula": "Si3Ge", "space_group": "P-4m2", "lattice_lengths_A": [3.868, 3.868, 5.496], "face": "(112)", "cells_in_the_ending": 1, "outer_planes_before_relaxing": "Si₃Ge, Si₃Ge at 2.0 Å", "on_the_relaxed_bare_face": "each element's outermost atom lies at a depth of 0.0 Å for Ge and 0.3 Å for Si", "hse06_gap_eV": 0.82, "r2scan_rvv10_gap_without_spin_orbit_coupling_eV": 0.47, "spin_orbit_coupling_included": true, "bare_ionisation_energy_eV": 5.25, "bare_electron_affinity_eV": 4.43}, "film": {"formula": "MnIr", "space_group": "P4/mmm", "lattice_lengths_A": [2.728, 2.728, 3.598], "face": "(112)", "cells_in_the_ending": 1, "outer_planes_before_relaxing": "MnIr, MnIr at 1.3 Å, MnIr at 2.6 Å", "on_the_relaxed_bare_face": "each element's outermost atom lies at a depth of 0.0 Å for Mn and 0.2 Å for Ir", "note": "The lattice lengths are the unstrained crystal's, and the bare levels the strained film's.", "bare_work_function_eV": 4.3}, "fit": "2 cells of MnIr(112) on 1 of Si₃Ge(112), with [11-1] along [1-10], in 42.4 Å² and 88 atoms; the film is strained by +3.7% and +0.5% in the plane and −2.3% along its normal", "values": {"electron_barrier_eV": 0.44, "hole_barrier_eV": 0.39, "work_of_separation_J_per_m2": 4.08, "shortest_distance_across_A": 2.39, "interface_dipole_eV": -0.56}, "standard_errors": {}, "definitions": {"electron_barrier_eV": "The substrate's conduction edge less the Fermi level.", "hole_barrier_eV": "The Fermi level less the substrate's valence edge.", "work_of_separation_J_per_m2": "The energy to part the interface into two relaxed slabs, with the film still strained.", "shortest_distance_across_A": "The shortest distance between an atom of the substrate and one of the film.", "interface_dipole_eV": "How far joining raises the film's levels against the substrate's, from where a common vacuum level puts them."}, "search": ["the learned potential PET-MAD, with D3's dispersion, relaxed 32 placings, and has a work of separation of 4.45 J/m² for this one", "Si₃Ge ends, before relaxing and in one cell of its face, in Si₃Ge, Si₃Ge at 2.0 Å", "MnIr ends, before relaxing and in one cell of its face, in MnIr, MnIr at 1.3 Å, MnIr at 2.6 Å", "Si₃Ge's indices are on its ordered cell's axes, and its (112) is the (110) face of its parent diamond structure", "MnIr's (112) is (101) on the fcc-like axes that are often used for it", "the far face of Si₃Ge, away from the interface, is capped with hydrogen, which the count of atoms includes", "the potential has no spin, and was given V in place of Mn", "in the search, magnetic MnIr kept its bulk's structure throughout"], "other_endings": [], "bonding": "shortest distance across 2.39 Å (Ir–Si, the film's atom first); contacts within 1.17 times their covalent radii and 0.7 Å of both atoms' shortest: Ir–Si 18.9 per nm² at 2.39–2.58 Å, Ir–Ge 4.7 per nm² at 2.52–2.69 Å, Mn–Si 16.5 per nm² at 2.55–2.79 Å, Mn–Ge 7.1 per nm² at 2.61–2.78 Å", "magnetism": ["bulk MnIr is antiferromagnetic, with 3.4 µB on Mn, which came lowest from 6 collinear starts in VASP's r²SCAN before it was relaxed, by 252 meV for each magnetic atom; longer and non-collinear orders weren't tried, and the real crystal's may differ", "in our DFT code's spheres, which differ from VASP's, its magnetic atoms nearest the interface have 3.7 to 3.8 µB on Mn, against 4.0 µB on Mn at the bare face; inside the slab they have 3.4 µB on Mn", "MnIr's cells are counted as magnetic ones, and its slab's moments needn't cancel", "with spins started as in the bulk, the joined cell has 8.2 µB, and its parts 7.7"], "moments_of_the_structures_atoms_bohr_magnetons": [0.0, 0.0, 0.0, 0.0, 0.0, 0.0, 0.0, 0.0, 0.0, 0.0, 0.0, 0.0, 0.0, 0.0, 0.0, 0.0, 0.0, 0.0, 0.0, 0.0, 0.0, 0.0, 0.0, 0.0, 0.0, 0.0, 0.0, 0.0, 0.0, 0.0, 0.0, 0.0, 0.0, 0.0, 0.0, 0.0, 0.01, 0.0, 0.0, 0.0, 0.01, 0.02, 0.02, 0.01, -0.04, -0.02, -0.02, -0.04, 0.0, 0.0, 0.0, 0.0, 3.99, 0.01, -3.61, 0.06, 3.4, -0.03, -3.44, -0.02, 3.42, -0.05, -3.56, -0.03, 3.59, -0.02, -3.51, 0.04, 3.76, 0.07, 3.99, 0.01, -3.61, 0.06, 3.4, -0.03, -3.44, -0.02, 3.42, -0.05, -3.56, -0.02, 3.59, -0.02, -3.56, 0.03, 3.74, 0.06], "structure": {"cell_A": [[5.47, 0.0, 0.0], [0.0, 7.754, 0.0], [0.0, 0.0, 48.0]], "symbols": "Si Ge Si Si Si Ge Si Si Si Ge Si Si Si Ge Si Si Si Ge Si Si Si Ge Si Si Si Ge Si Si Si Ge Si Si Si Ge Si Si Si Ge Si Si Si Ge Si Si Si Ge Si Si H H H H Mn Ir Mn Ir Mn Ir Mn Ir Mn Ir Mn Ir Mn Ir Mn Ir Mn Ir Mn Ir Mn Ir Mn Ir Mn Ir Mn Ir Mn Ir Mn Ir Mn Ir Mn Ir", "substrate_atoms": 52, "positions_from_the_learned_potential_A": [[1.41, 3.8, 8.19], [2.72, 5.78, 8.21], [2.72, 1.87, 8.22], [1.35, 7.72, 8.22], [4.11, 1.85, 10.11], [0.01, 3.82, 10.12], [5.47, 7.69, 10.14], [4.1, 5.77, 10.14], [1.37, 7.66, 12.04], [2.73, 1.87, 12.06], [2.74, 5.75, 12.07], [1.37, 3.84, 12.08], [4.1, 5.72, 13.98], [0.0, 7.68, 14.0], [0.0, 3.8, 14.0], [4.1, 1.89, 14.02], [1.37, 3.79, 15.92], [2.74, 5.75, 15.94], [2.74, 1.88, 15.94], [1.37, 7.71, 15.96], [4.1, 1.86, 17.86], [0.0, 3.82, 17.87], [0.0, 7.7, 17.87], [4.1, 5.78, 17.89], [1.37, 7.69, 19.79], [2.74, 1.89, 19.81], [2.74, 5.77, 19.81], [1.37, 3.85, 19.83], [4.1, 5.76, 21.73], [0.0, 7.72, 21.75], [0.0, 3.84, 21.75], [4.1, 1.92, 21.77], [1.37, 3.83, 23.67], [2.74, 5.79, 23.69], [2.74, 1.91, 23.69], [1.37, 7.75, 23.71], [4.14, 1.9, 25.57], [5.47, 3.85, 25.63], [5.44, 7.71, 25.59], [4.1, 5.81, 25.66], [1.36, 7.72, 27.45], [2.76, 1.87, 27.5], [2.71, 5.77, 27.55], [1.38, 3.89, 27.58], [3.51, 4.92, 29.63], [0.49, 0.9, 29.48], [0.42, 4.77, 29.57], [3.53, 1.01, 29.65], [0.53, 3.8, 6.98], [3.62, 5.8, 6.97], [3.58, 1.84, 7.0], [0.48, 7.72, 7.01], [1.23, 2.92, 41.03], [3.96, 2.92, 41.03], [2.69, 4.85, 39.75], [5.43, 4.85, 39.75], [4.16, 2.92, 38.46], [1.42, 2.92, 38.46], [0.15, 4.85, 37.18], [2.88, 4.85, 37.18], [1.61, 2.92, 35.89], [4.35, 2.92, 35.89], [3.07, 4.85, 34.61], [0.34, 4.85, 34.61], [4.54, 2.92, 33.32], [1.8, 2.92, 33.32], [0.53, 4.85, 32.04], [3.26, 4.85, 32.04], [1.99, 2.92, 30.75], [4.73, 2.92, 30.75], [1.23, 6.79, 41.03], [3.96, 6.79, 41.03], [2.69, 0.98, 39.75], [5.43, 0.98, 39.75], [4.16, 6.79, 38.46], [1.42, 6.79, 38.46], [0.15, 0.98, 37.18], [2.88, 0.98, 37.18], [1.61, 6.79, 35.89], [4.35, 6.79, 35.89], [3.07, 0.98, 34.61], [0.34, 0.98, 34.61], [4.54, 6.79, 33.32], [1.8, 6.79, 33.32], [0.53, 0.98, 32.04], [3.26, 0.98, 32.04], [1.99, 6.79, 30.75], [4.73, 6.79, 30.75]], "relaxed_positions_A": [[1.41, 3.8, 8.19], [2.72, 5.78, 8.21], [2.72, 1.87, 8.22], [1.35, 7.72, 8.22], [4.11, 1.85, 10.11], [0.01, 3.82, 10.12], [5.47, 7.69, 10.14], [4.1, 5.77, 10.14], [1.37, 7.66, 12.04], [2.73, 1.87, 12.06], [2.74, 5.75, 12.07], [1.37, 3.84, 12.08], [4.1, 5.72, 13.98], [0.0, 7.68, 14.0], [0.0, 3.8, 14.0], [4.1, 1.89, 14.02], [1.37, 3.79, 15.92], [2.74, 5.75, 15.94], [2.74, 1.88, 15.94], [1.37, 7.71, 15.96], [4.1, 1.86, 17.86], [0.0, 3.82, 17.87], [0.0, 7.7, 17.87], [4.1, 5.78, 17.89], [1.37, 7.69, 19.79], [2.74, 1.89, 19.81], [2.74, 5.77, 19.81], [1.37, 3.85, 19.83], [4.1, 5.76, 21.73], [0.0, 7.72, 21.75], [0.0, 3.84, 21.75], [4.1, 1.92, 21.77], [1.37, 3.83, 23.67], [2.74, 5.79, 23.69], [2.74, 1.91, 23.69], [1.37, 7.75, 23.71], [4.12, 1.89, 25.6], [5.46, 3.83, 25.62], [5.44, 7.7, 25.6], [4.1, 5.8, 25.66], [1.35, 7.74, 27.47], [2.76, 1.86, 27.56], [2.73, 5.74, 27.57], [1.34, 3.91, 27.57], [3.52, 4.91, 29.7], [0.52, 0.86, 29.56], [0.46, 4.75, 29.64], [3.55, 1.02, 29.75], [0.53, 3.8, 6.98], [3.62, 5.8, 6.97], [3.58, 1.84, 7.0], [0.48, 7.72, 7.01], [1.19, 2.89, 41.21], [3.92, 2.89, 41.21], [2.65, 4.83, 39.93], [5.38, 4.83, 39.93], [4.11, 2.89, 38.64], [1.38, 2.89, 38.64], [0.1, 4.83, 37.36], [2.84, 4.83, 37.36], [1.57, 2.89, 36.07], [4.3, 2.89, 36.07], [3.04, 4.83, 34.74], [0.29, 4.83, 34.74], [4.51, 2.89, 33.4], [1.77, 2.88, 33.45], [0.53, 4.83, 32.18], [3.21, 4.82, 32.11], [1.95, 2.9, 30.81], [4.69, 2.93, 30.68], [1.19, 6.77, 41.21], [3.92, 6.77, 41.21], [2.65, 0.95, 39.93], [5.38, 0.95, 39.93], [4.11, 6.77, 38.64], [1.38, 6.77, 38.64], [0.1, 0.95, 37.36], [2.84, 0.95, 37.36], [1.57, 6.77, 36.07], [4.3, 6.77, 36.07], [3.04, 0.95, 34.75], [0.29, 0.95, 34.74], [4.51, 6.76, 33.4], [1.77, 6.77, 33.45], [0.52, 0.96, 32.17], [3.21, 0.94, 32.11], [1.96, 6.74, 30.82], [4.7, 6.75, 30.69]], "largest_force_eV_per_A": 0.074}, "notes_on_the_results": {"warnings": ["Alone, the slab of Si₃Ge has states deep in its gap, as a face that isn't fully reconstructed does. Its bare levels, the dipole and the work may therefore be far from a real surface's, and so may the line-up where the crystals hardly bond."]}, "run_times": ["structure search with the learned potential PET-MAD and D3 (88 atoms): 128 s on 16 vCPUs (Intel Xeon).", "r²SCAN+rVV10 potentials and edges of a bulk crystal in our DFT code (4 atoms): 4 s on 16 vCPUs (AMD EPYC).", "HSE06 band edges of a bulk crystal in our DFT code (4 atoms): 7 s on 16 vCPUs (AMD EPYC).", "r²SCAN+rVV10 relaxation of a slab in our DFT code, 3 runs (36 to 88 atoms): 67 to 770 s each on 16 vCPUs (AMD EPYC, Intel Xeon).", "r²SCAN+rVV10 single point of a slab in our DFT code (88 atoms): 149 s on 60 vCPUs (Intel Xeon).", "r²SCAN+rVV10 single point of a slab in our DFT code, 2 runs (36 to 52 atoms): 46 to 74 s each on 16 vCPUs (Intel Xeon)."]}